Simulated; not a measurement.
{"reaction": "MoOCl4 + NH3 → Mo(NH2)(OH)Cl4", "what": "Addition in the gas: the H–NH2 bond of NH3 adds across Mo=O, with NH2 going to Mo.", "about": "One reaction of two uncharged molecules in the gas. The first is a precursor for atomic layer or chemical vapour deposition, a fragment of one or the product of its earlier exchanges, and the other a co-reactant, etchant, by-product or radical that it may meet. Such reactions run where doses overlap, and are only analogues of those on a surface. The reaction was listed by rule, so the same pair may react faster in another way, and its molecules may never have been made. Each is taken as a monomer, though some, such as BH3 and many of Al's, dimerise. Formulas show which atoms are joined, and no multiple bonds.", "method": {"program": "PySCF 2.15.1, in Gaussian basis sets with density fitting. Elements beyond Kr have scalar-relativistic core potentials, and lighter ones no relativity.", "search": "The learned potential OrbMol-v2 searched each molecule's shapes, conformers and spins. It sought the path from random guesses with the bonds half made, and by drawing the free molecules together, and followed each saddle down on both sides. Isomers of one complex are taken to interconvert freely.", "structures": "The lowest few forms of each molecule and the lowest path's saddles were relaxed in ωB97X-D3(BJ), in def2-TZVP with def2-SVP on C and H. So were that path's intermediates, and the reactants' complex and the deepest one where the potential binds them by over 34 kJ/mol, in one whole spin. That functional also gave the harmonic vibrations (by finite differences), the dipoles, the Mayer bond orders and the Hirshfeld charges, whose free atoms are spherical, spin-restricted Hartree–Fock ones.", "energies": "Single points on those structures in def2-TZVPD, with no counterpoise correction. ωB97M-V is the main method, and each molecule has the spin that is lowest in it. Open shells are unrestricted, and so is a singlet saddle, pair's complex or molecule with a partly filled d shell, where ωB97X-D3(BJ) finds that lower. Those states were tested for stability only in that functional, from which the others start. The d⁰ molecules of Cr, Ru and Os were tested too, unless a doubt says otherwise, but are taken as open shells only where all four functionals prefer that by 8 kJ/mol or more, since exact exchange favours it. Other singlet molecules are restricted and untested. r²SCAN has no exact exchange, and usually puts barriers too low. Spin–orbit coupling is left out, but for the levels of free O, OH and halogen atoms, which are from separate first-order PBE0 runs in our DFT code.", "CCSD(T)": "On restricted Hartree–Fock orbitals with a frozen core, in def2-TZVPP, plus MP2's change on going to def2-QZVPP. It isn't extrapolated to a complete basis. Transition metals' outer s and p shells, and the d shells of Ga to Br and In to I, are correlated in these valence bases with no counterpoise correction, which overbinds their saddles and complexes (by up to 26 kJ/mol, or 39%, in a few tests in MP2).", "thermal_terms": "Ideal gases at 1 bar, of rigid rotors with unscaled harmonic vibrations, each in one conformer. The entropy of modes under about 100 cm⁻¹ is damped by Grimme's formula. All the methods share these terms.", "rates": "Transition-state theory from the free reactants over each saddle, with Eckart's tunnelling. That is in series with their meeting, as hard spheres 5 Å across, and with the products' parting, by detailed balance with such a meeting (or for a single product, with its falling apart at kT/h). They're forward rates, in the limit of high pressure, with any complex in a steady state. An error of 10 kJ/mol changes one eightfold at 300 °C. The shared entropies' error can be tenfold too, and isn't in the spread."}, "known_errors": ["Against measurements on small molecules, ωB97M-V missed three of our five marks. Its reaction enthalpies are off by 7 kJ/mol on average (8%) in 27 cases with no transition metal, which passed, and by 20 (24%) in 14 with one, which missed. Its 16 rates of abstraction are off threefold on average, which passed. Its 12 other rates are off twentyfold, and their changes between like cases by 106%, which missed. The worst are its only two of transition metals: Ti(NMe2)4 with NH3 is ten million times too slow, for no known reason, and Fe(CO)4 with H2, which changes spin, 20,000 times too fast. Its 20 activation energies are off by 7 kJ/mol (42%), which missed. In that order CCSD(T), which lacks that Ti case, is off by 6%, 16%, elevenfold, eightfold and 21%. Four more cases have no calculated rate. Nearly all the rates are of silanes and germanes, and none is of Mo, W, Ru, Rh or Ir, nor of an exchange between centres, a silylation, an addition to an oxo or a transfer of O.", "In 47 random cases with a rate, most of them small, a separate search from other random starts gave one over ten times higher in 1 (2%), by 300,000 times, and over ten times lower in 2.", "DFT refines only the potential's lowest saddle for a stage, unless that fails. "], "molecules": {"MoOCl4": {"spin": "singlet", "charges_e": ["Mo +0.82"], "dipole_D": 0.01, "symmetry_number": 4}, "NH3": {"spin": "singlet", "reacting_bonds": ["H–N 1.01 Å, order 1.00"], "dipole_D": 1.7, "symmetry_number": 3}, "Mo(NH2)(OH)Cl4": {"spin": "singlet", "reacting_bonds": ["Mo–N 1.92 Å, order 1.33", "H–O 0.97 Å, order 0.91"], "charges_e": ["Mo +0.80"], "dipole_D": 3.45, "symmetry_number": 1}}, "the_parted_bond_in_the_product": "H–N 3.78 Å, order 0.00", "reaction_enthalpy_at_298_K_kJ_mol": {"ωB97M-V": 78.4, "PW6B95-D3(BJ)": 68.5, "PBE0-D3(BJ)": 66.7, "r²SCAN-D4": 59.5, "CCSD(T)": 80.1, "range": "20.6 kJ/mol, 29% of their mean size", "signs": "agree"}, "of_which_zero_point_kJ_mol": 8.4, "reaction_entropy_at_298_K_J_mol_K": -138.6, "ωB97M-V_reaction_free_energy_at_1_bar_kJ_mol": {"100 °C": 130.3, "200 °C": 144.1, "300 °C": 157.7, "400 °C": 171.0}, "paths": [{"whole_spin": "singlet", "tries": 192, "path": "The lowest found. A lower one may exist.", "stages": [{"saddle_between": "the reactants' complex and the product, by descents in DFT", "imaginary_mode_cm-1": "1010i", "enthalpy_over_the_free_reactants_at_298_K_kJ_mol": {"ωB97M-V": 154.1, "PW6B95-D3(BJ)": 145.6, "PBE0-D3(BJ)": 138.3, "r²SCAN-D4": 130.9, "CCSD(T)": 154.2, "range": "23.3 kJ/mol, 16% of their mean size", "signs": "agree"}, "of_which_zero_point_kJ_mol": -0.3, "entropy_at_298_K_J_mol_K": -146.0, "parting": ["H–N 1.51 Å, order 0.22"], "forming": ["Mo–N 2.13 Å, order 0.90", "H–O 1.07 Å, order 0.68"], "charge_on_the_first_reactants_atoms_e": -0.08, "structure_Å": "Mo 0.00 0.00 0.00; Cl 1.96 0.03 -1.13; Cl -0.72 -1.38 -1.67; Cl -2.24 0.16 0.68; Cl -0.37 2.16 -0.50; O 0.83 0.14 1.57; N -0.19 -1.84 1.07; H -0.16 -2.66 0.47; H 0.73 -0.90 1.81; H -1.05 -1.89 1.60"}], "lowest_complexes_found": [{"what": "the reactants' complex", "enthalpy_over_the_free_reactants_at_298_K_kJ_mol": {"ωB97M-V": -59.6, "PW6B95-D3(BJ)": -57.1, "PBE0-D3(BJ)": -58.6, "r²SCAN-D4": -58.5, "range": "2.5 kJ/mol, 4% of their mean size", "signs": "agree"}, "entropy_at_298_K_J_mol_K": -136.6, "parting": ["H–N 1.02 Å, order 0.95"], "forming": ["Mo–N 2.28 Å, order 0.50", "H–O 2.62 Å, order 0.00"], "charge_on_the_first_reactants_atoms_e": -0.25}]}], "rates": {"°C": [100, 200, 300, 400], "log10_rate_constant_cm3_per_molecule_and_s": {"ωB97M-V": [-35.3, -30.7, -27.7, -25.5], "PW6B95-D3(BJ)": [-34.1, -29.8, -26.9, -24.8], "PBE0-D3(BJ)": [-33.1, -29.0, -26.2, -24.3], "r²SCAN-D4": [-32.1, -28.2, -25.5, -23.7], "CCSD(T)": [-35.3, -30.7, -27.7, -25.5], "range": [3.2, 2.5, 2.2, 1.8]}, "ωB97M-V_log10_chance_per_collision": [-26.1, -21.5, -18.5, -16.3], "ωB97M-V_limited_at_300_°C_by": "a saddle", "ωB97M-V_tunnelling_factor_at_the_highest_saddle": [2.0, 1.5, 1.3, 1.2]}, "doubts": ["A single product has to lose its energy in collisions, so at a reactor's low pressure the rate can be far lower, or the product may fall apart in another way."], "run_times": ["search over shapes, conformers and spins, with the learned potential OrbMol-v2, 3 runs (4 to 10 atoms): 12 to 44 s each on 4 vCPUs (AMD EPYC).", "ωB97X-D3(BJ) relaxations and vibrations, and single points in four functionals, in PySCF, 2 runs (6 to 10 atoms): 326 to 1,848 s each on 8 vCPUs (AMD EPYC).", "ωB97X-D3(BJ) relaxations and vibrations, and single points in four functionals, in PySCF (4 atoms): 16 s on 4 vCPUs (AMD EPYC).", "search for a reaction's path, with the learned potential OrbMol-v2, 2 runs (10 atoms): 231 to 390 s each on 16 vCPUs (AMD EPYC).", "ωB97X-D3(BJ) saddle search and vibrations, and single points in four functionals, in PySCF (10 atoms): 2,527 s on 8 vCPUs (AMD EPYC).", "ωB97X-D3(BJ) relaxation of a complex, its vibrations, and single points in four functionals, in PySCF (10 atoms): 1,019 s on 8 vCPUs (AMD EPYC).", "CCSD(T) in a triple-zeta basis, and MP2 in that and a quadruple-zeta one, in PySCF, 2 runs (10 atoms): 2,333 to 2,467 s each on 16 vCPUs (AMD EPYC).", "CCSD(T) in a triple-zeta basis, and MP2 in that and a quadruple-zeta one, in PySCF (6 atoms): 504 s on 8 vCPUs (AMD EPYC).", "CCSD(T) in a triple-zeta basis, and MP2 in that and a quadruple-zeta one, in PySCF (4 atoms): 8 s on 4 vCPUs (AMD EPYC)."]}